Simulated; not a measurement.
{"formula": "Sn5(PO4)6", "space_group": "R-3", "property": "elastic stiffness", "method": {"name": "r²SCAN, from the stresses under strains of about 1% with the atoms relaxed, at 0 K", "program": "dft", "known_error": "In our tests of r²SCAN on semiconductors and insulators without moments, the bulk modulus was typically 6% from the measured one (167 crystals), and the shear modulus 4%, mostly too high (57)."}, "notes": ["The constants are the independent ones, in Voigt's notation, with x along a and y in the plane of a and b.", "The first three moduli are a polycrystal's, as Hill's means of Reuss's and Voigt's bounds, and they give the sound speeds and the Debye temperature. The hydrostatic bulk modulus is a single crystal's, in the limit of zero pressure. The minimum conductivity is Cahill's estimate of what vibrations alone would carry in the same solid fully disordered, at high temperature, and isn't the crystal's.", "An elastically stable crystal can still have unstable vibrations.", "The values leave out spin–orbit coupling.", "The remaining notes are on the crystal's structure and ground state.", "The gap in r²SCAN is typically 20 to 30% too narrow, by our tests."], "structure": {"cell": {"a": 8.372, "c": 23.196}, "sites": [["Sn", "3a", 0, 0, 0], ["Sn", "6c", 0, 0, 0.1482], ["Sn", "6c", 0, 0, 0.3499], ["P", "18f", 0.0015, 0.2896, 0.7487], ["O", "18f", 0.0082, 0.8012, 0.1935], ["O", "18f", 0.0318, 0.1978, 0.0884], ["O", "18f", 0.0825, 0.225, 0.3999], ["O", "18f", 0.0874, 0.2294, 0.7008]], "relaxed_in": "r²SCAN", "starting_structure": "a guess, made by putting other elements into another crystal's structure, and relaxing or resizing it with learned potentials"}, "values": {"bulk_modulus_GPa": 70.7, "shear_modulus_GPa": 50.2, "young_modulus_GPa": 122, "poisson_ratio": 0.21, "elastically_stable": true, "elastic_constants_GPa": {"C11": 116, "C12": 16.8, "C13": 59.3, "C33": 175, "C44": 60.5, "C14": -10.0, "C15": 0.9}, "density_g_per_cm3": 4.12, "hydrostatic_bulk_modulus_GPa": 66.0, "bulk_modulus_bounds_GPa": [66.0, 75.3], "shear_modulus_bounds_GPa": [48.2, 52.2], "universal_anisotropy_index": 0.56, "bulk_over_shear_modulus": 1.41, "young_moduli_along_x_y_z_GPa": [94.2, 94.2, 122], "linear_compressibilities_along_x_y_z_per_TPa": [7.14, 7.14, 0.87], "longitudinal_sound_speed_km_per_s": 5.78, "transverse_sound_speed_km_per_s": 3.49, "mean_sound_speed_km_per_s": 3.86, "debye_temperature_K": 484, "minimum_lattice_thermal_conductivity_W_per_m_K": 1.3}, "ground_state": {"method": "r²SCAN", "program": "dft", "energy_above_hull_meV_per_atom": 0, "magnetic_order": "none"}, "run_times": {"this_property": ["r²SCAN relaxation in a fixed cell for the elastic constants, 5 runs (35 atoms, 50 k-points): from 9 s (1 step) to 44 s (5 steps) on 16 vCPUs (AMD EPYC), summing to 2.9 min."]}}